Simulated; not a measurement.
{"formula": "Na(NH3)2NH2", "space_group": "C222_1", "property": "Bader charges", "method": {"name": "r²SCAN+rVV10, with Bader's analysis of the density", "program": "our DFT code", "known_error": "In our tests on over 100 crystals, our DFT code's and VASP's mean charges of an element differed by 0.01 e in the median, and by about 0.3 e at most, in perchlorates, where our DFT code's match a calculation with all the electrons."}, "notes": ["Sites are numbered by element in the order of the structure's list, and are given only where an element's atoms differ by 0.05 e or more.", "A Bader charge is not an oxidation state: in a salt it's usually smaller, and in an alloy it also counts how the atoms share the space.", "Our own script averages the atoms' charges, and gives any maximum of the density on a bond between two like atoms of a non-metal or metalloid to those atoms.", "The remaining notes are on the crystal's structure and ground state.", "The gap in r²SCAN+rVV10 is typically 20 to 30% too narrow, by our tests."], "values": {"mean_charges_e": {"Na": 0.88, "N": -1.26, "H": 0.36}, "charges_of_unlike_sites_e": {"N1": -1.33, "N2": -1.22, "H1": 0.37, "H2": 0.28, "H3": 0.4, "H4": 0.4}, "mean_basin_volumes_Å3": {"Na": 9.0, "N": 18.2, "H": 3.8}}, "structure": {"cell": {"a": 6.42, "b": 10.001, "c": 5.831}, "sites": [["Na", "4b", 0, 0.0694, 0.25], ["N", "4a", 0.718, 0, 0], ["N", "8c", 0.2276, 0.1716, 0.9559], ["H", "8c", 0.1229, 0.3506, 0.5012], ["H", "8c", 0.1177, 0.4924, 0.8646], ["H", "8c", 0.2213, 0.1475, 0.7856], ["H", "8c", 0.2176, 0.2741, 0.9652]], "relaxed_in": "r²SCAN+rVV10", "starting_structure": "a guess, made by putting other elements into another crystal's structure, and relaxing or resizing it with learned potentials"}, "ground_state": {"method": "r²SCAN+rVV10", "program": "our DFT code", "energy_above_hull_meV_per_atom": 1, "magnetic_order": "none"}, "run_times": {"this_property": ["Our DFT code, r²SCAN+rVV10 single point with Bader charges (24 atoms, 192 k-points): 10 s on 16 vCPUs (Intel Xeon)."]}}